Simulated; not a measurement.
{"property": "wetting of a surface by a metal: the energies of its first pseudomorphic layers", "metal": "Au", "substrate": "Pd(111)", "series": ["Whole layers on Pd(111), by the metal", "Whole layers of Au, by the substrate"], "slab": "The slab was cut from the bulk crystal, and its lowest 2 atoms are held. Its cell has 8 atoms.", "method": "Plane-wave PAW DFT, with a dipole correction, a 17×17 k-mesh and 0.15 eV of Gaussian smearing, from which the energies are extrapolated to none. r²SCAN+rVV10 (cutoff 450 eV) chose the structures. PBEsol (420 eV), rev-vdW-DF2 (420 eV) and RPBE (420 eV) relaxed those again wherever they give a value, with no wider search. Each of these has its own lattice constant. In the DFT code each final energy had a search for lower electronic states with collinear spins, which doesn't try every magnetic order. There is no spin–orbit, zero-point or thermal term, and no vibrations were calculated. The free atom is in each method's lowest state, which needn't be the real atom's.", "search": "Each layer has one atom in the face's smallest cell. It was relaxed from each deep hollow of the best stack so far. Each method then relaxed the best again from a shifted start with no symmetry, while the other places may be saddles. The buried layer began as the first, with its atom and the substrate's top one swapped. The face's smallest cell allows nothing with a longer period, such as a slightly denser or looser layer, a dislocation, a ripple, or an alloy or antiferromagnetic order within a layer, any of which could lie lower. The clean face is unreconstructed too, which favours wetting where the real one reconstructs.", "definitions": "A layer's energy is the best stack's with it less the best without it, for each atom, over the unstrained bulk metal. If the first is negative, a whole layer is lower than large islands on this bare surface, so the metal wets it in equilibrium. If it's positive, this pseudomorphic layer alone doesn't wet.", "known_errors": "This method missed our own mark against measurements. In r²SCAN+rVV10 the first layer's sign gave the observed growth in 29 of 35 pairs, and wrongly said 'wets' in 1 and 'does not wet' in 5, while guessing that metals alone are wetted gets 29. Most of the latter misses are cobalt's. Real growth needn't be in equilibrium, and no nitride or carbide was among those pairs. On twelve of their own faces, metals' layers, which should be zero, were within 0.04 eV of it (about 1% of their cohesive energies). The smallest cell can hold a layer that isn't stable. Growing a stack layer by layer can miss a lower one. ", "doubts": ["Some of these results are doubtful; see the notes after them."], "layers'_energies_over_the_bulk_metal_eV": {"layer 1": {"r²SCAN+rVV10": -0.33, "PBEsol": -0.36, "rev-vdW-DF2": -0.33, "RPBE": -0.32}, "layer 2": {"r²SCAN+rVV10": -0.01, "PBEsol": 0.0, "rev-vdW-DF2": -0.01, "RPBE": -0.02}, "layer 3": {"r²SCAN+rVV10": 0.08, "PBEsol": 0.08, "rev-vdW-DF2": 0.07, "RPBE": 0.06}}, "agreement_on_the_sign": {"layer 1": "all 4 methods agree", "layer 2": "too close to tell, as a value is within 0.04 eV of zero", "layer 3": "all 4 methods agree"}, "first_layer's_change_of_the_surface_energy_J_per_m2": {"r²SCAN+rVV10": -0.82, "PBEsol": -0.88, "rev-vdW-DF2": -0.8, "RPBE": -0.74}, "first_layer's_binding_against_free_atoms_eV": {"r²SCAN+rVV10": 4.15, "PBEsol": 4.09, "rev-vdW-DF2": 3.7, "RPBE": 2.77}, "first_layer_buried_under_the_substrate's_top_layer_over_lying_on_it_eV": {"r²SCAN+rVV10": 0.26, "PBEsol": 0.27, "rev-vdW-DF2": 0.25, "RPBE": 0.23}, "free_atom's_unpaired_electrons": {"r²SCAN+rVV10": 1.0, "PBEsol": 1.0, "rev-vdW-DF2": 1.0, "RPBE": 1.0}, "bulk_metal_cohesive_energy_eV": {"r²SCAN+rVV10": 3.82, "PBEsol": 3.73, "rev-vdW-DF2": 3.37, "RPBE": 2.46}, "in_r²SCAN+rVV10": {"surface_cell_ang": [[2.751, 0.0], [1.375, 2.382]], "bulk_metal": "fcc, with a = 4.101 Å", "principal_strains_of_the_layers_percent": {"against its own fcc (111)": [-5.1, -5.1]}, "clean_slab": {"work_function_eV": 5.26}, "with 1 layer": {"neighbours_beneath_from_the_first_layer_up": ["3 Pd at 2.87 Å, and straight above Pd at a depth of 6.90 Å"], "top_layer's_other_places_over_this_one_eV": {"3 Pd at 2.88 Å, and straight above Pd at a depth of 4.67 Å": 0.02}, "bader_charges_from_the_first_layer_up_e": [-0.04], "Hirshfeld_moments_from_the_first_layer_up_muB": [0.0], "top_layer's_d_band_centre_within_-10_to_8_eV_of_the_Fermi_level_eV": -3.74, "work_function_eV": 5.29, "atoms_ang": ["Pd 1.376 0.794 2.000", "Pd 2.751 1.588 4.246", "Pd 0.000 0.000 6.487", "Pd 1.375 0.794 8.736", "Pd 2.750 1.589 10.987", "Pd -0.001 0.000 13.236", "Pd 1.374 0.795 15.483", "Pd 2.749 1.589 17.744", "Au 4.124 2.384 20.136"]}, "with 2 layers": {"neighbours_beneath_from_the_first_layer_up": ["3 Pd at 2.85 Å, and straight above Pd at a depth of 6.87 Å", "2 Au at 3.05 Å and 1 Au at 3.06 Å, and straight above Pd at a depth of 7.23 Å"], "top_layer's_other_places_over_this_one_eV": {"3 Au at 3.06 Å, and straight above Pd at a depth of 4.98 Å": 0.0}, "bader_charges_from_the_first_layer_up_e": [0.0, -0.02], "Hirshfeld_moments_from_the_first_layer_up_muB": [-0.01, -0.01], "top_layer's_d_band_centre_within_-10_to_8_eV_of_the_Fermi_level_eV": -3.81, "work_function_eV": 5.38, "atoms_ang": ["Pd 1.376 0.794 2.000", "Pd 2.751 1.588 4.246", "Pd 0.002 -0.003 6.486", "Pd 1.378 0.789 8.735", "Pd 2.755 1.580 10.986", "Pd 0.005 -0.010 13.234", "Pd 1.382 0.782 15.485", "Pd 2.758 1.575 17.744", "Au 4.134 2.368 20.108", "Au 5.512 3.158 22.717"]}, "with 3 layers": {"neighbours_beneath_from_the_first_layer_up": ["3 Pd at 2.84 Å, and straight above Pd at a depth of 6.87 Å", "2 Au at 3.00 Å and 1 Au at 3.01 Å, and straight above Pd at a depth of 7.16 Å", "3 Au at 3.09 Å, and straight above Au at a depth of 5.21 Å"], "top_layer's_other_places_over_this_one_eV": {"3 Au at 3.09 Å, and straight above Pd at a depth of 7.56 Å": 0.0}, "bader_charges_from_the_first_layer_up_e": [-0.02, 0.02, -0.02], "Hirshfeld_moments_from_the_first_layer_up_muB": [0.0, -0.01, 0.0], "top_layer's_d_band_centre_within_-10_to_8_eV_of_the_Fermi_level_eV": -3.76, "work_function_eV": 5.46, "atoms_ang": ["Pd 1.376 0.794 2.000", "Pd 2.751 1.588 4.246", "Pd 0.000 0.000 6.486", "Pd 1.375 0.794 8.735", "Pd 2.750 1.587 10.986", "Pd -0.001 -0.002 13.235", "Pd 1.374 0.792 15.486", "Pd 2.749 1.586 17.741", "Au 4.124 2.379 20.100", "Au 5.498 3.170 22.651", "Au 8.248 4.757 25.306"]}, "with the buried layer": {"top_atoms_ang": ["Pd 0.000 0.000 13.235", "Pd 1.375 0.794 15.491", "Au 2.751 1.588 17.860", "Pd 4.126 2.382 20.218"]}}, "notes_on_the_results": {"doubts": ["The program questioned the state or energy of the stack of 1 in r²SCAN+rVV10 (unconfirmed_state), the stack of 1 in RPBE (unconfirmed_state), the stack of 2 in r²SCAN+rVV10 (unconfirmed_state), the stack of 3 in RPBE (unconfirmed_state) and the buried layer in r²SCAN+rVV10 (unconfirmed_state).", "The clean slab is magnetic in r²SCAN+rVV10 and RPBE, which may be an artefact, and the energies there include whatever of that magnetism the metal quenches."]}, "run_times": ["r²SCAN+rVV10 relaxation of a bulk metal in the DFT code, 2 runs (1 atoms): 8 to 9 s each on 8 vCPUs (AMD EPYC).", "r²SCAN+rVV10 relaxation of a clean slab (8 atoms): 162 s on 16 vCPUs (AMD EPYC).", "r²SCAN+rVV10 relaxation of whole layers, with the search for lower states, in the DFT code, 8 runs (9 to 11 atoms): 339 to 945 s each on 8 vCPUs (AMD EPYC, Intel Xeon).", "r²SCAN+rVV10 relaxation of whole layers from a shifted start, with no symmetry, in the DFT code, 4 runs (9 to 11 atoms): 73 to 339 s each on 8 vCPUs (AMD EPYC).", "PBEsol relaxation of a bulk metal in the DFT code, 2 runs (1 atoms): 7 s each on 8 vCPUs (AMD EPYC).", "PBEsol relaxation of a clean slab (8 atoms): 14 s on 16 vCPUs (AMD EPYC).", "PBEsol relaxation of whole layers, with the search for lower states, in the DFT code, 4 runs (9 to 11 atoms): 140 to 296 s each on 8 vCPUs (AMD EPYC).", "PBEsol relaxation of whole layers from a shifted start, with no symmetry, in the DFT code, 4 runs (9 to 11 atoms): 36 to 149 s each on 8 vCPUs (AMD EPYC).", "rev-vdW-DF2 relaxation of a bulk metal in the DFT code, 2 runs (1 atoms): 7 to 9 s each on 8 vCPUs (AMD EPYC).", "rev-vdW-DF2 relaxation of a clean slab (8 atoms): 10 s on 16 vCPUs (AMD EPYC).", "rev-vdW-DF2 relaxation of whole layers, with the search for lower states, in the DFT code, 4 runs (9 to 11 atoms): 203 to 390 s each on 8 vCPUs (AMD EPYC).", "rev-vdW-DF2 relaxation of whole layers from a shifted start, with no symmetry, in the DFT code, 4 runs (9 to 11 atoms): 120 to 176 s each on 8 vCPUs (AMD EPYC).", "RPBE relaxation of a bulk metal in the DFT code, 2 runs (1 atoms): 7 to 12 s each on 8 vCPUs (AMD EPYC).", "RPBE relaxation of a clean slab (8 atoms): 8 s on 16 vCPUs (AMD EPYC).", "RPBE relaxation of whole layers, with the search for lower states, in the DFT code, 4 runs (9 to 11 atoms): 158 to 411 s each on 8 vCPUs (AMD EPYC).", "RPBE relaxation of whole layers from a shifted start, with no symmetry, in the DFT code, 4 runs (9 to 11 atoms): 71 to 189 s each on 8 vCPUs (AMD EPYC).", "r²SCAN+rVV10 single point of a clean slab, with the search for lower states, in the DFT code (8 atoms): 124 s on 16 vCPUs (AMD EPYC).", "r²SCAN+rVV10 states of a free atom in the DFT code (1 atoms): 21 s on 8 vCPUs (AMD EPYC).", "PBEsol single point of a clean slab, with the search for lower states, in the DFT code (8 atoms): 56 s on 16 vCPUs (AMD EPYC).", "PBEsol states of a free atom in the DFT code (1 atoms): 10 s on 8 vCPUs (AMD EPYC).", "rev-vdW-DF2 single point of a clean slab, with the search for lower states, in the DFT code (8 atoms): 54 s on 16 vCPUs (AMD EPYC).", "rev-vdW-DF2 states of a free atom in the DFT code (1 atoms): 17 s on 8 vCPUs (AMD EPYC).", "RPBE single point of a clean slab, with the search for lower states, in the DFT code (8 atoms): 65 s on 16 vCPUs (AMD EPYC).", "RPBE states of a free atom in the DFT code (1 atoms): 9 s on 8 vCPUs (AMD EPYC)."]}